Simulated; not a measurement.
{"material": "F-43m BeTe(110) on R-3m CsICl₂(11-20)", "family": "junctions of semiconductors and insulators", "design": {"substrate": "CsICl2", "film": "BeTe", "fit": 1}, "method": "One abrupt interface between two stoichiometric slabs in vacuum, at 0 K, with the film strained to the substrate. Indices are on the axes of each space group's standard setting. Each crystal was relaxed beforehand in r²SCAN+rVV10 in VASP. The learned potential PET-MAD ranked its faces and endings, and with D3 chose the arrangement, and but for magnetic metals and some other magnets set the film's thinning and inner displacements and each slab's far face, which DFT holds as they are. r²SCAN+rVV10 in our DFT code (PAW, 480 eV, dipole correction) relaxed up to 6 Å on each side of the interface, and the same atoms of each slab alone, for up to three pairs of endings. The values are those of the pair with the highest work of separation less the cost of its two cuts, which is the potential's less what the bare slabs gain in DFT. Band edges are those of the unstrained bulk crystals in HSE06, plus any spin–orbit shift from r²SCAN in VASP, lined up by the atoms' potentials in each slab's middle, and followed to the interface along any field there.", "check_against_measurements": {"summary": "The valence offsets were compared with published measurements on 103 pairs, whatever face was measured, and the conduction offsets on 40, many of them derived from measured gaps. They were 0.91 and 0.93 eV off (root mean square). Half of the valence offsets were within 0.38 eV, but 19 missed by over 1 eV, and the worst by 3.9 eV. Sorted afterwards, those with a face that is said to be made neutral by a partly filled plane, or with a warning of a field, did no better than predicting no change, and those with a gap of over 6 eV were about 1.2 eV off. The work and the dipole are unchecked. About a fifth of the library was added after this comparison: most of its magnets, ordered alloys and semimetals, every crystal of over 24 atoms, and those with Pr, Nd or a noble gas.", "properties": {"valence offset": {"bar": "missed, with a mean error in a change of 0.92 eV, against a bar of 0.35 and 1.76 for predicting no change", "least_change_taken_as_resolved": "0.95 eV"}, "conduction offset": {"bar": "missed, with a mean error in a change of 0.70 eV, against a bar of 0.35 and 1.42 for predicting no change", "least_change_taken_as_resolved": "0.95 eV"}}}, "known_limit": "Our DFT code often warns that a k-mesh, which is shifted off Γ, lacks the crystal's symmetry. For 107 bulk crystals with that warning, the HSE06 gaps were within 0.1 eV of VASP's. Its effect on the slabs is untested.", "warnings": ["Nothing tests how far the two crystals would react in time, or whether this interface could be grown. Other faces, endings or oxygen contents can give very different values."], "caution": "Some of these results are doubtful; see the notes after them.", "substrate": {"formula": "CsICl2", "space_group": "R-3m", "lattice_lengths_A": [6.236, 6.236, 12.248], "face": "(11-20)", "cells_in_the_ending": 1, "outer_planes_before_relaxing": "CsICl₂, CsICl₂ at 3.1 Å", "on_the_relaxed_bare_face": "each element's outermost atom lies at a depth of 0.0 Å for I, 0.0 Å for Cl and 0.4 Å for Cs", "hse06_gap_eV": 3.21, "r2scan_rvv10_gap_without_spin_orbit_coupling_eV": 2.47, "spin_orbit_coupling_included": true, "bare_ionisation_energy_eV": 6.59, "bare_electron_affinity_eV": 3.38}, "film": {"formula": "BeTe", "space_group": "F-43m", "lattice_lengths_A": [5.645, 5.645, 5.645], "face": "(110)", "cells_in_the_ending": 1, "outer_planes_before_relaxing": "BeTe, BeTe at 2.0 Å", "on_the_relaxed_bare_face": "each element's outermost atom lies at a depth of 0.0 Å for Te and 0.6 Å for Be", "note": "The lattice lengths are the unstrained crystal's, and the bare levels the strained film's.", "hse06_gap_eV": 2.38, "r2scan_rvv10_gap_without_spin_orbit_coupling_eV": 2.3, "spin_orbit_coupling_included": true, "bare_ionisation_energy_eV": 5.39, "bare_electron_affinity_eV": 3.01}, "fit": "6 cells of BeTe(110) on 3 of CsICl₂(11-20), with [001] along [1-100], in 132.3 Å² and 192 atoms; the film is strained by +2.3% and −4.3% in the plane and +1.4% along its normal", "values": {"valence_offset_eV": 1.99, "conduction_offset_eV": 1.17, "work_of_separation_J_per_m2": 0.22, "shortest_distance_across_A": 2.06, "interface_dipole_eV": 0.8, "alignment": "staggered (type II), with the lower conduction edge in CsICl₂ and the higher valence edge in BeTe"}, "standard_errors": {}, "definitions": {"valence_offset_eV": "The film's valence edge less the substrate's.", "conduction_offset_eV": "The film's conduction edge less the substrate's.", "work_of_separation_J_per_m2": "The energy to part the interface into two relaxed slabs, with the film still strained.", "shortest_distance_across_A": "The shortest distance between an atom of the substrate and one of the film.", "interface_dipole_eV": "How far joining raises the film's levels against the substrate's, from where a common vacuum level puts them."}, "search": ["the learned potential PET-MAD, with D3's dispersion, relaxed 32 placings, and has a work of separation of 0.24 J/m² for this one", "CsICl₂ ends, before relaxing and in one cell of its face, in CsICl₂, CsICl₂ at 3.1 Å", "BeTe ends, before relaxing and in one cell of its face, in BeTe, BeTe at 2.0 Å"], "other_endings": [], "bonding": "shortest distance across 2.06 Å (Be–Cl, the film's atom first); contacts within 1.17 times their covalent radii and 0.7 Å of both atoms' shortest: Be–Cl 0.8 per nm² at 2.06 Å, Te–Cs 2.3 per nm² at 3.92–4.38 Å", "structure": {"cell_A": [[-7.144, 8.101, 0.0], [-9.186, -8.101, 0.0], [0.0, 0.0, 51.2]], "symbols": "Cs I Cl Cl Cs I Cl Cl Cs I Cl Cl Cs I Cl Cl Cs I Cl Cl Cs I Cl Cl Cs I Cl Cl Cs I Cl Cl Cs I Cl Cl Cs I Cl Cl Cs I Cl Cl Cs I Cl Cl Cs I Cl Cl Cs I Cl Cl Cs I Cl Cl Cs I Cl Cl Cs I Cl Cl Cs I Cl Cl Be Te Be Te Be Te Be Te Be Te Be Te Be Te Be Te Be Te Be Te Be Te Be Te Be Te Be Te Be Te Be Te Be Te Be Te Be Te Be Te Be Te Be Te Be Te Be Te Be Te Be Te Be Te Be Te Be Te Be Te Be Te Be Te Be Te Be Te Be Te Be Te Be Te Be Te Be Te Be Te Be Te Be Te Be Te Be Te Be Te Be Te Be Te Be Te Be Te Be Te Be Te Be Te Be Te Be Te Be Te Be Te Be Te Be Te Be Te Be Te", "substrate_atoms": 72, "positions_from_the_learned_potential_A": [[-9.02, 4.05, 6.98], [-2.73, -0.0, 6.63], [-6.34, 1.79, 6.67], [-4.56, -1.8, 6.68], [-0.01, -0.0, 9.86], [-6.3, 4.05, 9.96], [-2.7, -2.34, 9.95], [-8.2, 2.34, 9.96], [-9.02, 4.05, 13.07], [-2.72, -0.0, 13.07], [-6.25, 1.69, 13.07], [-4.64, -1.69, 13.07], [-7.14, 8.1, 16.19], [-6.29, 4.05, 16.19], [-9.82, 5.74, 16.19], [-8.21, 2.36, 16.19], [-9.1, 4.12, 19.19], [-2.73, 0.02, 19.29], [-6.31, 1.96, 19.67], [-4.7, -1.63, 19.3], [-10.78, -0.02, 22.53], [-6.26, 3.86, 23.47], [-9.73, 5.77, 22.34], [-8.27, 1.91, 24.4], [-3.57, 4.05, 6.98], [-13.62, -0.0, 6.63], [-10.08, -6.31, 6.67], [-6.26, 6.3, 6.68], [-10.9, -0.0, 9.86], [-10.04, -4.05, 9.96], [-13.59, -2.34, 9.95], [-2.76, 2.34, 9.96], [-3.57, 4.05, 13.07], [-13.61, -0.0, 13.07], [-9.99, -6.41, 13.07], [-6.34, 6.41, 13.07], [-10.89, -0.0, 16.19], [-10.04, -4.05, 16.19], [-13.57, -2.36, 16.19], [-2.76, 2.36, 16.19], [-12.65, -4.1, 19.3], [-13.6, -0.13, 19.43], [-9.95, -6.45, 19.28], [-6.31, 6.24, 19.45], [-5.36, -0.08, 22.41], [-9.95, -4.09, 22.44], [-13.79, -2.66, 22.66], [-2.63, 2.25, 22.56], [-7.32, -4.05, 6.98], [-8.17, -0.0, 6.63], [-11.78, 1.79, 6.67], [-10.0, -1.8, 6.68], [-5.45, -0.0, 9.86], [-4.6, -4.05, 9.96], [-8.14, -2.34, 9.95], [-13.64, 2.34, 9.96], [-7.31, -4.05, 13.07], [-8.17, -0.0, 13.07], [-11.69, 1.69, 13.07], [-10.08, -1.69, 13.07], [-5.44, -0.0, 16.19], [-11.74, 4.05, 16.19], [-8.12, -2.36, 16.19], [-13.65, 2.36, 16.19], [-7.28, -4.07, 19.29], [-8.16, 0.17, 19.47], [-11.73, 1.61, 19.39], [-9.99, -1.59, 19.33], [-16.31, -0.0, 22.3], [-11.6, 4.02, 22.45], [-8.08, -2.36, 22.3], [-13.47, 2.29, 22.57], [-10.4, -5.39, 43.93], [-8.17, -4.83, 44.57], [-7.36, -5.74, 42.45], [-11.57, -4.06, 42.35], [-10.67, -5.08, 40.33], [-8.25, -4.74, 40.37], [-7.36, -5.75, 38.34], [-11.57, -4.05, 38.34], [-10.68, -5.07, 36.32], [-8.26, -4.73, 36.32], [-7.36, -5.75, 34.3], [-11.57, -4.05, 34.3], [-10.68, -5.07, 32.28], [-8.26, -4.73, 32.28], [-7.34, -5.75, 30.28], [-11.57, -4.05, 30.27], [-10.69, -5.05, 28.2], [-8.26, -4.71, 28.28], [-7.11, -6.03, 26.68], [-11.47, -4.15, 26.09], [-13.97, -1.34, 43.93], [-11.74, -0.78, 44.57], [-10.94, -1.69, 42.45], [-15.14, -0.01, 42.35], [-14.24, -1.03, 40.33], [-11.82, -0.69, 40.37], [-10.93, -1.69, 38.34], [-15.15, -0.0, 38.34], [-14.25, -1.02, 36.32], [-11.83, -0.68, 36.32], [-10.93, -1.69, 34.3], [-15.15, -0.0, 34.3], [-14.25, -1.02, 32.28], [-11.83, -0.68, 32.28], [-10.93, -1.7, 30.27], [-15.12, -0.02, 30.25], [-14.24, -1.04, 28.18], [-11.81, -0.69, 28.25], [-10.62, -2.01, 26.67], [-15.09, -0.08, 26.08], [-4.27, 0.01, 43.93], [-2.04, 0.57, 44.57], [-1.24, -0.34, 42.45], [-5.44, 1.34, 42.35], [-4.54, 0.32, 40.33], [-2.12, 0.66, 40.37], [-1.24, -0.34, 38.34], [-5.45, 1.35, 38.34], [-4.55, 0.33, 36.32], [-2.13, 0.67, 36.32], [-1.24, -0.34, 34.3], [-5.45, 1.35, 34.3], [-4.55, 0.33, 32.28], [-2.13, 0.67, 32.28], [-1.21, -0.37, 30.3], [-5.45, 1.34, 30.27], [-4.54, 0.3, 28.25], [-2.12, 0.68, 28.32], [-1.0, -0.64, 26.72], [-5.27, 1.19, 26.17], [-7.85, 4.07, 43.93], [-5.61, 4.62, 44.57], [-4.81, 3.71, 42.45], [-9.01, 5.39, 42.35], [-8.12, 4.37, 40.33], [-5.7, 4.71, 40.37], [-4.81, 3.71, 38.34], [-9.02, 5.4, 38.34], [-8.13, 4.38, 36.32], [-5.71, 4.72, 36.32], [-4.81, 3.71, 34.3], [-9.02, 5.4, 34.3], [-8.13, 4.38, 32.28], [-5.71, 4.72, 32.28], [-4.81, 3.7, 30.26], [-9.01, 5.38, 30.26], [-8.15, 4.37, 28.17], [-5.7, 4.7, 28.23], [-4.52, 3.39, 26.62], [-8.99, 5.35, 26.08], [-7.34, -2.69, 43.93], [-5.1, -2.13, 44.57], [-4.3, -3.04, 42.45], [-8.5, -1.36, 42.35], [-7.61, -2.38, 40.33], [-5.19, -2.04, 40.37], [-4.3, -3.05, 38.34], [-8.51, -1.35, 38.34], [-7.62, -2.37, 36.32], [-5.2, -2.03, 36.32], [-4.3, -3.05, 34.3], [-8.51, -1.35, 34.3], [-7.62, -2.37, 32.28], [-5.2, -2.03, 32.28], [-4.29, -3.07, 30.28], [-8.52, -1.35, 30.26], [-7.64, -2.32, 28.17], [-5.21, -2.04, 28.29], [-4.05, -3.36, 26.71], [-8.42, -1.42, 26.07], [-10.91, 1.36, 43.93], [-8.68, 1.92, 44.57], [-7.88, 1.01, 42.45], [-12.08, 2.69, 42.35], [-11.18, 1.67, 40.33], [-8.76, 2.01, 40.37], [-7.87, 1.01, 38.34], [-12.08, 2.7, 38.34], [-11.19, 1.68, 36.32], [-8.77, 2.02, 36.32], [-7.87, 1.01, 34.3], [-12.08, 2.7, 34.3], [-11.19, 1.68, 32.28], [-8.77, 2.02, 32.28], [-7.87, 1.01, 30.23], [-12.06, 2.68, 30.26], [-11.15, 1.69, 28.19], [-8.72, 2.0, 28.18], [-7.73, 1.0, 26.1], [-12.01, 2.59, 26.11]], "relaxed_positions_A": [[-9.02, 4.05, 6.98], [-2.73, -0.0, 6.63], [-6.34, 1.79, 6.67], [-4.56, -1.8, 6.68], [-0.01, -0.0, 9.86], [-6.3, 4.05, 9.96], [-2.7, -2.34, 9.95], [-8.2, 2.34, 9.96], [-9.02, 4.05, 13.07], [-2.72, 0.0, 13.07], [-6.25, 1.69, 13.07], [-4.64, -1.69, 13.07], [-7.14, 8.1, 16.19], [-6.29, 4.05, 16.19], [-9.82, 5.74, 16.19], [-8.21, 2.36, 16.19], [-9.09, 4.1, 19.26], [-2.74, 0.02, 19.25], [-6.3, 1.89, 19.57], [-4.7, -1.62, 19.26], [-10.84, -0.05, 22.64], [-6.33, 3.83, 23.44], [-9.77, 5.8, 22.26], [-8.22, 1.9, 24.35], [-3.57, 4.05, 6.98], [-13.62, -0.0, 6.63], [-10.08, -6.31, 6.67], [-6.26, 6.3, 6.68], [-10.9, -0.0, 9.86], [-10.04, -4.05, 9.96], [-13.59, -2.34, 9.95], [-2.76, 2.34, 9.96], [-3.57, 4.05, 13.07], [-13.61, 0.0, 13.07], [-9.99, -6.41, 13.07], [-6.34, 6.41, 13.07], [-10.89, 0.0, 16.19], [-10.04, -4.05, 16.19], [-13.57, -2.36, 16.19], [-2.76, 2.36, 16.19], [-12.69, -4.08, 19.37], [-13.61, -0.1, 19.38], [-9.96, -6.45, 19.24], [-6.35, 6.29, 19.37], [-5.39, -0.09, 22.45], [-9.97, -4.07, 22.38], [-13.87, -2.67, 22.57], [-2.67, 2.28, 22.44], [-7.32, -4.05, 6.98], [-8.17, -0.0, 6.63], [-11.78, 1.79, 6.67], [-10.0, -1.8, 6.68], [-5.45, -0.0, 9.86], [-4.6, -4.05, 9.96], [-8.14, -2.34, 9.95], [-13.64, 2.34, 9.96], [-7.31, -4.05, 13.07], [-8.17, 0.0, 13.07], [-11.69, 1.69, 13.07], [-10.08, -1.69, 13.07], [-5.44, 0.0, 16.19], [-11.74, 4.05, 16.19], [-8.12, -2.36, 16.19], [-13.65, 2.36, 16.19], [-7.29, -4.08, 19.34], [-8.18, 0.14, 19.43], [-11.72, 1.6, 19.36], [-10.04, -1.6, 19.31], [-16.33, 0.01, 22.31], [-11.63, 4.03, 22.41], [-8.1, -2.34, 22.25], [-13.5, 2.29, 22.48], [-10.38, -5.39, 43.93], [-8.14, -4.84, 44.57], [-7.34, -5.74, 42.44], [-11.54, -4.07, 42.34], [-10.65, -5.09, 40.33], [-8.23, -4.74, 40.37], [-7.34, -5.75, 38.34], [-11.55, -4.06, 38.34], [-10.66, -5.08, 36.32], [-8.24, -4.73, 36.32], [-7.34, -5.75, 34.29], [-11.55, -4.06, 34.29], [-10.66, -5.08, 32.27], [-8.24, -4.73, 32.27], [-7.33, -5.75, 30.27], [-11.55, -4.06, 30.25], [-10.67, -5.05, 28.19], [-8.25, -4.71, 28.26], [-7.1, -6.01, 26.66], [-11.46, -4.15, 26.06], [-13.95, -1.34, 43.93], [-11.72, -0.79, 44.57], [-10.92, -1.69, 42.44], [-15.12, -0.02, 42.34], [-14.22, -1.04, 40.33], [-11.8, -0.69, 40.37], [-10.91, -1.7, 38.34], [-15.12, -0.01, 38.34], [-14.23, -1.03, 36.32], [-11.81, -0.68, 36.32], [-10.91, -1.7, 34.29], [-15.12, -0.01, 34.29], [-14.23, -1.03, 32.27], [-11.81, -0.68, 32.27], [-10.91, -1.7, 30.27], [-15.11, -0.02, 30.24], [-14.23, -1.04, 28.18], [-11.8, -0.68, 28.24], [-10.62, -2.01, 26.67], [-15.07, -0.08, 26.05], [-4.25, 0.01, 43.93], [-2.02, 0.56, 44.57], [-1.22, -0.34, 42.44], [-5.42, 1.33, 42.34], [-4.52, 0.31, 40.33], [-2.1, 0.66, 40.37], [-1.21, -0.35, 38.34], [-5.43, 1.34, 38.34], [-4.53, 0.32, 36.32], [-2.11, 0.67, 36.32], [-1.21, -0.35, 34.29], [-5.43, 1.34, 34.29], [-4.53, 0.32, 32.27], [-2.11, 0.67, 32.27], [-1.19, -0.37, 30.29], [-5.43, 1.34, 30.26], [-4.52, 0.3, 28.25], [-2.1, 0.68, 28.31], [-0.99, -0.63, 26.71], [-5.25, 1.19, 26.15], [-7.82, 4.06, 43.93], [-5.59, 4.61, 44.57], [-4.79, 3.71, 42.44], [-8.99, 5.38, 42.34], [-8.09, 4.36, 40.33], [-5.67, 4.71, 40.37], [-4.79, 3.7, 38.34], [-9.0, 5.39, 38.34], [-8.1, 4.38, 36.32], [-5.68, 4.72, 36.32], [-4.79, 3.7, 34.29], [-9.0, 5.39, 34.29], [-8.1, 4.38, 32.27], [-5.68, 4.72, 32.27], [-4.79, 3.7, 30.26], [-8.99, 5.38, 30.24], [-8.14, 4.38, 28.17], [-5.7, 4.71, 28.22], [-4.52, 3.4, 26.62], [-8.98, 5.35, 26.06], [-7.31, -2.69, 43.93], [-5.08, -2.14, 44.57], [-4.28, -3.04, 42.44], [-8.48, -1.37, 42.34], [-7.58, -2.39, 40.33], [-5.16, -2.04, 40.37], [-4.28, -3.05, 38.34], [-8.49, -1.36, 38.34], [-7.59, -2.38, 36.32], [-5.17, -2.03, 36.32], [-4.28, -3.05, 34.29], [-8.49, -1.36, 34.29], [-7.59, -2.38, 32.27], [-5.17, -2.03, 32.27], [-4.27, -3.07, 30.28], [-8.49, -1.35, 30.24], [-7.63, -2.32, 28.16], [-5.2, -2.04, 28.28], [-4.05, -3.34, 26.68], [-8.41, -1.41, 26.03], [-10.89, 1.36, 43.93], [-8.65, 1.91, 44.57], [-7.85, 1.01, 42.44], [-12.05, 2.68, 42.34], [-11.16, 1.66, 40.33], [-8.74, 2.01, 40.37], [-7.85, 1.0, 38.34], [-12.06, 2.69, 38.34], [-11.17, 1.67, 36.32], [-8.75, 2.02, 36.32], [-7.85, 1.0, 34.29], [-12.06, 2.69, 34.29], [-11.17, 1.67, 32.27], [-8.75, 2.02, 32.27], [-7.86, 1.01, 30.23], [-12.04, 2.67, 30.24], [-11.13, 1.69, 28.18], [-8.71, 2.01, 28.17], [-7.7, 1.0, 26.14], [-12.0, 2.59, 26.07]], "largest_force_eV_per_A": 0.042}, "notes_on_the_results": {"warnings": ["The joined cell has rearranged, moving an atom of Cl in CsICl₂ by 2.0 Å, and another search could end elsewhere."]}, "run_times": ["structure search with the learned potential PET-MAD and D3 (192 atoms): 410 s on 16 vCPUs (AMD EPYC).", "r²SCAN+rVV10 potentials and edges of a bulk crystal in our DFT code, 2 runs (2 to 4 atoms): 4 to 6 s each on 16 vCPUs (AMD EPYC, Intel Xeon).", "HSE06 band edges of a bulk crystal in our DFT code, 2 runs (2 to 4 atoms): 6 s each on 16 vCPUs (AMD EPYC, Intel Xeon).", "r²SCAN+rVV10 relaxation of a slab in our DFT code, 3 runs (72 to 192 atoms): 66 to 661 s each on 16 vCPUs (Intel Xeon).", "r²SCAN+rVV10 single point of a slab in our DFT code, 3 runs (72 to 192 atoms): 58 to 245 s each on 16 vCPUs (Intel Xeon)."]}